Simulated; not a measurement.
{"series": "V at the grain boundaries of Mo (bcc)", "what_changes": "the boundary", "about": "These values are gathered from the members' own records, and the series may have further members that aren't given here. A pair of members is compared in the methods that have both. The methods disagree on it if two put it in opposite orders, each by more than any stated margin, and it's otherwise too close to tell if one is within that margin. Signs are counted likewise. A percentage is null where the mean size is within the margin. Agreement between methods doesn't show that they're right.", "quantities": [{"quantity": "segregation energy, in eV: the guest's lowest form at the boundary less its lowest in the bulk, so negative where it's bound", "methods_and_checks": ["r²SCAN relaxations, from a learned potential's search, with the other methods as single points on those structures, scaled to their own lattices. They're at 0 K, with one guest in a small periodic cell. In our tests on 14 cases in metals, twice the area moved the lowest segregation energy by 0.04 eV on average (6% of the mean size, and at most 0.20 eV), and the change in the work of separation by 0.05 eV on average (5% of the mean size, and at most 0.39 eV). Harder searches on other potentials found a form over 0.05 eV lower, in the bulk or at the boundary, in none of 40 random cases, and on the faces in 1 of 40. This sort missed its lab check, of segregation energies in metals. Differences between guests' enthalpies in one metal were off by 0.43 eV, or 139% of their measured size. The median of three of our higher-energy boundaries stood for a polycrystal. Ours is the lowest site's energy at 0 K, while a measurement is made hot, and averages over many sites."], "members": [{"member": "Σ3 (112)[1-10] symmetric tilt boundary", "r²SCAN": 0.05, "PBEsol": 0.05, "RPBE": 0.05}, {"member": "Σ5 (310)[001] symmetric tilt boundary", "r²SCAN": 0.05, "PBEsol": 0.05, "RPBE": 0.05}, {"member": "Σ11 (332)[1-10] symmetric tilt boundary", "r²SCAN": 0.07, "PBEsol": 0.06, "RPBE": 0.06}, {"member": "Σ3 (111)[1-10] symmetric tilt boundary", "r²SCAN": -0.01, "PBEsol": 0.0, "RPBE": 0.04}, {"member": "Σ9 (114)[1-10] symmetric tilt boundary", "r²SCAN": -0.12, "PBEsol": -0.12, "RPBE": -0.06}, {"member": "Σ19 (116)[1-10] symmetric tilt boundary", "r²SCAN": -0.3, "PBEsol": -0.32, "RPBE": -0.24}, {"member": "Σ5 (210)[001] symmetric tilt boundary", "r²SCAN": -0.02, "PBEsol": 0.0, "RPBE": 0.01}], "agreement": {"margin": 0.05, "all methods": {"on_each_member's_sign": {"agree": 3, "disagree": 0, "too_close_to_tell": 4}, "on_each_pair's_order": {"agree": 11, "disagree": 0, "too_close_to_tell": 10}}, "PBEsol against r²SCAN": {"on_each_member's_sign": {"agree": 3, "disagree": 0, "too_close_to_tell": 4}, "on_each_pair's_order": {"agree": 13, "disagree": 0, "too_close_to_tell": 8}, "mean_difference": 0.0, "mean_absolute_difference_as_percent_of_the_mean_size": 9.7, "mean_absolute_difference_in_changes_between_members_as_percent_of_their_mean_size": 10.5}, "RPBE against r²SCAN": {"on_each_member's_sign": {"agree": 3, "disagree": 0, "too_close_to_tell": 4}, "on_each_pair's_order": {"agree": 11, "disagree": 0, "too_close_to_tell": 10}, "mean_difference": 0.0271, "mean_absolute_difference_as_percent_of_the_mean_size": 33.9, "mean_absolute_difference_in_changes_between_members_as_percent_of_their_mean_size": 25.0}}}, {"quantity": "change in the ideal work of separation, in eV for each guest, when the boundary is parted into two free faces, with the guest in its lowest form on or just under either face", "methods_and_checks": ["r²SCAN relaxations, from a learned potential's search, with the other methods as single points on those structures, scaled to their own lattices. They're at 0 K, with one guest in a small periodic cell. In our tests on 14 cases in metals, twice the area moved the lowest segregation energy by 0.04 eV on average (6% of the mean size, and at most 0.20 eV), and the change in the work of separation by 0.05 eV on average (5% of the mean size, and at most 0.39 eV). Harder searches on other potentials found a form over 0.05 eV lower, in the bulk or at the boundary, in none of 40 random cases, and on the faces in 1 of 40. This sort passed its lab check, of the sign of a guest's effect on cohesion in metals. Most of those measurements are loose, and the size of the change is unchecked."], "members": [{"member": "Σ3 (112)[1-10] symmetric tilt boundary", "r²SCAN": -0.12, "PBEsol": -0.11, "RPBE": -0.11}, {"member": "Σ5 (310)[001] symmetric tilt boundary", "r²SCAN": -0.08, "PBEsol": -0.07, "RPBE": -0.07}, {"member": "Σ11 (332)[1-10] symmetric tilt boundary", "r²SCAN": -0.19, "PBEsol": -0.17, "RPBE": -0.17}, {"member": "Σ3 (111)[1-10] symmetric tilt boundary", "r²SCAN": 0.02, "PBEsol": 0.0, "RPBE": -0.03}, {"member": "Σ9 (114)[1-10] symmetric tilt boundary", "r²SCAN": 0.12, "PBEsol": 0.12, "RPBE": 0.07}, {"member": "Σ19 (116)[1-10] symmetric tilt boundary", "r²SCAN": 0.24, "PBEsol": 0.51, "RPBE": 0.38}, {"member": "Σ5 (210)[001] symmetric tilt boundary", "note": "Relaxed again without the guest, the host of the form that the cut leaves ends in another form, 0.25 eV below the clean parted cell in r²SCAN. The guest's energies there count from that host. If it takes that form only once the guest has gone, they're too high by as much.", "r²SCAN": -0.07, "PBEsol": -0.08, "RPBE": -0.09}], "agreement": {"margin": 0.05, "all methods": {"on_each_member's_sign": {"agree": 6, "disagree": 0, "too_close_to_tell": 1}, "on_each_pair's_order": {"agree": 17, "disagree": 0, "too_close_to_tell": 4}}, "PBEsol against r²SCAN": {"on_each_member's_sign": {"agree": 6, "disagree": 0, "too_close_to_tell": 1}, "on_each_pair's_order": {"agree": 18, "disagree": 0, "too_close_to_tell": 3}, "mean_difference": 0.04, "mean_absolute_difference_as_percent_of_the_mean_size": 40.5, "mean_absolute_difference_in_changes_between_members_as_percent_of_their_mean_size": 50.3}, "RPBE against r²SCAN": {"on_each_member's_sign": {"agree": 6, "disagree": 0, "too_close_to_tell": 1}, "on_each_pair's_order": {"agree": 17, "disagree": 0, "too_close_to_tell": 4}, "mean_difference": 0.00857, "mean_absolute_difference_as_percent_of_the_mean_size": 35.7, "mean_absolute_difference_in_changes_between_members_as_percent_of_their_mean_size": 39.6}}}]}